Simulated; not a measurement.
{"formula": "V3Al", "space_group": "P4/mmm", "property": "magnetocrystalline anisotropy and orbital moments", "method": {"name": "r²SCAN with spin–orbit coupling, in the projected form, by second variation, summed by tetrahedra", "program": "dft", "known_error": "On 20 ferromagnetic metals in our tests, given their measured structures and orders, it had the measured easy direction for 16 and the anisotropy constant within a factor of two for 10, but another order can reverse its sign. r²SCAN has no unique form for spins that can tilt. On 60 random magnets with small cells, in the DFT code but with smearing, older PAW data and coarser k-meshes, the spin–orbit part in its multicollinear form, which we trust less, differed from the projected form's by a median of 21%, and had the other sign for 6. In the projected form, second variation came within 10% of self-consistent runs for 56 of the 58 of those that had both."}, "notes": ["The anisotropy is for 0 K, and includes the dipolar energy. We haven't tested the orbital moments against measurements.", "The remaining notes are on the crystal's structure and ground state.", "r²SCAN can give a metal moments that are too large, or that the real one lacks, and can choose the wrong order.", "r²SCAN's large moments on V made several metals' volumes over 5% too large in our tests."], "caution": "The crystal's structure or ground state is in some doubt; see the notes after the results.", "values": {"anisotropy_constant_MJ_per_m3": 0.09, "anisotropy_energy_meV_per_magnetic_atom": 0.016, "easy_axis": "c", "direction_is_clear_of_the_k_point_error": true, "orbital_moments_μB": {"spins along c": {"V2": -0.018}, "spins along a": {"V2": -0.019}}}, "structure": {"cell": {"a": 3.078, "c": 5.985}, "sites": [["V", "1a", 0, 0, 0], ["V", "2h", 0.5, 0.5, 0.2296], ["Al", "1b", 0, 0, 0.5]], "relaxed_in": "r²SCAN", "starting_structure": "a guess, made by putting other elements into another crystal's structure, and relaxing or resizing it with learned potentials"}, "ground_state": {"method": "r²SCAN", "program": "dft", "energy_above_hull_meV_per_atom": 47, "magnetic_order": "antiferromagnetic"}, "notes_on_the_results": {"notes": ["In the calculated order, spins are opposed in all of the V2–V2 pairs at 2.75 Å and in all at 3.08 Å. An element's sites are numbered as they come in the structure. The real crystal's pattern can be another.", "Spin–orbit coupling is added to the collinear state by second variation. In r²SCAN the spin moments within atomic spheres are V2 ±1.54 μB.", "The easy axis is c. Spins at right angles to it, along a, cost 0.0159 meV per magnetic atom more, so K = 0.090 MJ/m³, to within about 0.003 from the k-points and how they are summed.", "In meV per magnetic atom, the energy along a less that along c is made of +0.0194 from spin–orbit coupling in second variation with smearing, −0.0005 from removing the smearing and −0.0030 from the dipolar fields between the atoms (without a sample's shape). Half the change in each element's spin–orbit energy is V +0.0198, Al −0.0004. That splits what two elements cause together equally between them, and would add up to the first part if second order were exact.", "Orbital moments are means over a site's atoms, projected on orthogonalised (Löwdin) atomic orbitals, in second variation, and positive where parallel to the atom's spin.", "The dipolar part is summed over the spin density of the run without spin–orbit coupling. It leaves out each atom's field on itself, taking an atom to be all the points that lie nearest to it. With touching spheres as the atoms, it would be −0.0032 meV per magnetic atom, in place of −0.0030.", "In its projected form, r²SCAN sees the spin density only along the direction that is being tested, so a tilt of the spins away from that direction has no exchange field.", "The finest k-mesh has 3,456 points. The directions' energies are summed on it by tetrahedra, which have no smearing but converge more slowly with the k-mesh. The density, the spin and orbital moments and the elements' shares have a Gaussian smearing of 0.1 eV. The PAW data and the cutoff, of 429 eV, are the defaults of the DFT code.", "The remaining notes are on the crystal's structure and ground state.", "The crystal lies 47 meV per atom above another structure of this formula, one from our own calculations in space group Fm-3m."]}, "run_times": {"this_property": ["r²SCAN single point (8 atoms, 432 k-points, spin-polarised): 13 s on 4 vCPUs (Intel Xeon).", "NumPy and SciPy, dipolar sum over the spin density: 3 s on 4 vCPUs (Intel Xeon).", "r²SCAN single point with force-theorem magnetic anisotropy, continued from the converged state (8 atoms, 432 k-points, 3,456-point k-mesh for the non-self-consistent bands, spin-polarised): 93 s on 4 vCPUs (Intel Xeon).", "Together these used 7.3 vCPU-minutes."]}}